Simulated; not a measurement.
{"series": "Pairs of Zn on a site of Ga with a defect between the sites in β-Ga2O3, at the charge +2", "what_changes": "the partner", "about": "These values are gathered from the members' own records, and the series may have further members that aren't given here. A pair of members is compared in the methods that have both. The methods disagree on it if two put it in opposite orders, each by more than any stated margin, and it's otherwise too close to tell if one is within that margin. Signs are counted likewise. A percentage is null where the mean size is within the margin. Agreement between methods doesn't show that they're right.", "quantities": [{"quantity": "the relaxation volume with the Fermi level tied to the conduction band's edge, in Å³", "methods_and_checks": ["Plane-wave PAW DFT, from supercells' stresses, with each method on its own lattice. Against measurements, and as a share of their mean size, HSE06 missed the volumes of 12 dopants in Si, Ge, GaAs and diamond by 20% on average, the pressure shifts of 16 levels in Si, Ge, GaAs and InP by 19%, and the traceless dipoles of 6 defects in Si and diamond by 26%, with every clear sign right. Most of those levels' shifts are largely the band's own. No other host was checked, and so no oxide or nitride."], "members": [{"member": "an interstitial Ga", "HSE06": 30.2, "DD-r²SCAN": 29.2, "r²SCAN": 29.5}, {"member": "an interstitial Li", "HSE06": 27.7, "DD-r²SCAN": 26.8, "r²SCAN": 26.4}], "agreement": {"margin": 0.7, "all methods": {"on_each_member's_sign": {"agree": 2, "disagree": 0}, "on_each_pair's_order": {"agree": 1, "disagree": 0}}, "DD-r²SCAN against HSE06": {"on_each_member's_sign": {"agree": 2, "disagree": 0}, "on_each_pair's_order": {"agree": 1, "disagree": 0}, "mean_difference": -0.95, "mean_absolute_difference_as_percent_of_the_mean_size": 3.3, "mean_absolute_difference_in_changes_between_members_as_percent_of_their_mean_size": 4.0}, "r²SCAN against HSE06": {"on_each_member's_sign": {"agree": 2, "disagree": 0}, "on_each_pair's_order": {"agree": 1, "disagree": 0}, "mean_difference": -1.0, "mean_absolute_difference_as_percent_of_the_mean_size": 3.5, "mean_absolute_difference_in_changes_between_members_as_percent_of_their_mean_size": 24.0}}}]}